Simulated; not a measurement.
{"material": "P6₃/mmc Ti₃SiC₂(0001) on P6₃mc CdS(10-10)", "family": "metals on semiconductors and insulators", "design": {"substrate": "CdS", "film": "Ti3SiC2", "fit": 1}, "method": "One abrupt interface between two stoichiometric slabs in vacuum, at 0 K, with the film strained to the substrate. Indices are on the axes of each space group's standard setting. Each crystal was relaxed beforehand in r²SCAN+rVV10 in VASP. The learned potential PET-MAD ranked its faces and endings, and with D3 chose the arrangement, and but for magnetic metals and some other magnets set the film's thinning and inner displacements and each slab's far face, which DFT holds as they are. r²SCAN+rVV10 in our DFT code (PAW, 480 eV, dipole correction) relaxed up to 6 Å on each side of the interface, and the same atoms of each slab alone, for up to three pairs of endings. The values are those of the pair with the highest work of separation less the cost of its two cuts, which is the potential's less what the bare slabs gain in DFT. Band edges are those of the unstrained bulk crystals in HSE06, plus any spin–orbit shift from r²SCAN in VASP, lined up by the atoms' potentials in each slab's middle, and followed to the interface along any field there.", "check_against_measurements": {"summary": "The barriers were compared with published measurements on 249 pairs, whatever face was measured and with a pair's two barriers related by its measured gap, and were 0.45 eV off for electrons and 0.53 for holes (root mean square), with the largest misses on wide gaps. Their differences between two substrates under one metal beat predicting none, though for electrons only narrowly without the gaps of over 5 eV, but those between two metals on one substrate didn't: they were 0.44 eV off against 0.38, though 70% of those measured at 0.2 eV or more had the right sign. The works were compared with those of 62 pairs, mostly from liquid drops on ceramics or glass and then raised by 28% (the median by which the solid metals' calculated surface energies exceed their liquids' measured surface tensions), and were 0.76 J/m² too high on average, most of all on nitrides, SiC and diamond, and their differences were worse than predicting none (1.04 against 0.54 J/m²). The dipole is unchecked. Where two metals' barriers were calculated to differ by 0.65 eV or more, the measured difference was typically a third of that, so a ranking of metals is the calculation's, and may not hold in real contacts. The 25 electron barriers that were calculated at 0.6 eV or less, with 1.5 eV or more for holes, were 0.5 eV too low on average. About a fifth of the library was added after this comparison: most of its magnets, ordered alloys and semimetals, every crystal of over 24 atoms, and those with Pr, Nd or a noble gas. Eleven electron barriers with those metals, seven of them Cr's, were then 0.77 eV off, or 0.43 without Cr on BN, which was 2.2 eV too low. Three more were stopped unfinished.", "properties": {"electron barrier": {"bar": "missed, with an error in a change of substrate of 0.63 eV, against a bar of 0.40 and 1.31 for predicting no change", "least_change_taken_as_resolved": "0.65 eV"}, "hole barrier": {"bar": "missed, with an error in a change of substrate of 0.80 eV, against a bar of 0.40 and 1.71 for predicting no change", "least_change_taken_as_resolved": "0.8 eV"}}, "failed": {"a barrier's change between two metals on one substrate": "an error of 0.44 eV, against a bar of 0.40 and 0.38 for predicting no change", "work of separation": "an error in a change of 1.04 J/m², against a bar of 0.45 and 0.54 for predicting no change"}}, "known_limit": "Against measurements of liquid metals on crystals with a gap, this method's works of separation did worse than predicting no change. They are those of ideal, clean faces, and can be many times the measured ones, above all on diamond, SiC and nitrides.", "warnings": ["Nothing tests how far the two crystals would react in time, or whether this interface could be grown. Other faces, endings or oxygen contents can give very different values."], "caution": "Some of these results are doubtful; see the notes after them.", "substrate": {"formula": "CdS", "space_group": "P6_3mc", "lattice_lengths_A": [4.149, 4.149, 6.761], "face": "(10-10)", "cells_in_the_ending": 1, "outer_planes_before_relaxing": "CdS, CdS at 1.2 Å", "on_the_relaxed_bare_face": "each element's outermost atom lies at a depth of 0.0 Å for S and 0.8 Å for Cd", "hse06_gap_eV": 2.19, "r2scan_rvv10_gap_without_spin_orbit_coupling_eV": 1.59, "spin_orbit_coupling_included": true, "bare_ionisation_energy_eV": 6.74, "bare_electron_affinity_eV": 4.54}, "film": {"formula": "Ti3SiC2", "space_group": "P6_3/mmc", "lattice_lengths_A": [3.066, 3.066, 17.651], "face": "(0001)", "cells_in_the_ending": 1, "outer_planes_before_relaxing": "Ti, C at 1.1 Å, Ti at 2.4 Å", "on_the_relaxed_bare_face": "each element's outermost atom lies at a depth of 0.0 Å for Ti, 1.0 Å for C and 6.8 Å for Si", "note": "The lattice lengths are the unstrained crystal's, and the bare levels the strained film's.", "bare_work_function_eV": 4.84}, "fit": "7 cells of Ti₃SiC₂(0001) on 2 of CdS(10-10), with [5-4-10] along [1-21-3], in 56.1 Å² and 132 atoms; the film is strained by +2.3% and −3.8% in the plane and +0.5% along its normal", "values": {"electron_barrier_eV": 0.55, "hole_barrier_eV": 1.64, "work_of_separation_J_per_m2": 2.61, "shortest_distance_across_A": 2.43, "interface_dipole_eV": -0.26}, "standard_errors": {}, "definitions": {"electron_barrier_eV": "The substrate's conduction edge less the Fermi level.", "hole_barrier_eV": "The Fermi level less the substrate's valence edge.", "work_of_separation_J_per_m2": "The energy to part the interface into two relaxed slabs, with the film still strained.", "shortest_distance_across_A": "The shortest distance between an atom of the substrate and one of the film.", "interface_dipole_eV": "How far joining raises the film's levels against the substrate's, from where a common vacuum level puts them."}, "search": ["the learned potential PET-MAD, with D3's dispersion, relaxed 32 placings of 2 pairs of endings, and has a work of separation of 2.81 J/m² for this one", "CdS ends, before relaxing and in one cell of its face, in CdS, CdS at 1.2 Å", "Ti₃SiC₂ ends, before relaxing and in one cell of its face, in Ti, C at 1.1 Å, Ti at 2.4 Å"], "other_endings": ["in the same DFT with Ti₃SiC₂ ending in Si, Ti at 2.0 Å, which ranks 1.12 J/m² behind: electron barrier 0.29 eV, hole barrier 1.90 eV, dipole +0.29 eV and work of separation 1.20 J/m², with a bare work function of 5.13 eV for Ti₃SiC₂ and Si–S nearest across (its joined cell's furthest atom, of Si, moved 1.18 Å; less sure, for charge in r²SCAN's own bands and a rearranged bare slab)"], "bonding": "shortest distance across 2.43 Å (Ti–S, the film's atom first); contacts within 1.17 times their covalent radii and 0.7 Å of both atoms' shortest: Ti–S 10.7 per nm² at 2.43–2.59 Å, Ti–Cd 16.0 per nm² at 2.85–3.10 Å", "structure": {"cell_A": [[4.149, 6.761, 0.0], [-4.149, 6.761, 0.0], [0.0, 0.0, 50.4]], "symbols": "Cd S Cd S Cd S Cd S Cd S Cd S Cd S Cd S Cd S Cd S Cd S Cd S Cd S Cd S Cd S Cd S Cd S Cd S Cd S Cd S Cd S Cd S Cd S Cd S Si Ti C Ti C Ti Si Ti C Ti C Ti Si Ti C Ti C Ti Si Ti C Ti C Ti Si Ti C Ti C Ti Si Ti C Ti C Ti Si Ti C Ti C Ti Si Ti C Ti C Ti Si Ti C Ti C Ti Si Ti C Ti C Ti Si Ti C Ti C Ti Si Ti C Ti C Ti Si Ti C Ti C Ti Si Ti C Ti C Ti", "substrate_atoms": 48, "positions_from_the_learned_potential_A": [[-2.07, 6.3, 7.27], [2.07, 4.02, 6.52], [0.0, 3.36, 7.76], [0.0, 0.77, 7.91], [0.0, 6.71, 10.33], [0.0, 10.94, 10.22], [2.07, 3.38, 11.45], [-2.07, 7.6, 11.45], [-2.07, 6.76, 13.85], [2.07, 4.22, 13.85], [0.0, 3.38, 15.04], [0.0, 0.84, 15.04], [-0.0, 6.76, 17.44], [-0.0, 10.98, 17.44], [2.07, 3.38, 18.64], [-2.07, 7.6, 18.64], [-2.07, 6.76, 21.03], [2.07, 4.22, 21.03], [-0.0, 3.08, 21.99], [0.0, 0.65, 22.45], [-0.23, 6.83, 24.45], [0.18, 10.86, 24.53], [2.04, 4.14, 25.78], [-1.71, 8.16, 26.27], [2.08, 6.3, 7.27], [-2.07, 4.02, 6.52], [0.0, 10.13, 7.76], [0.0, 7.54, 7.91], [0.0, 13.47, 10.33], [0.0, 4.18, 10.22], [-2.07, 3.38, 11.45], [2.07, 7.6, 11.45], [2.07, 6.76, 13.85], [-2.07, 4.22, 13.85], [0.0, 10.14, 15.04], [0.0, 7.6, 15.04], [-0.0, 0.0, 17.44], [-0.0, 4.22, 17.44], [-2.07, 3.38, 18.64], [2.07, 7.6, 18.64], [2.07, 6.76, 21.03], [-2.07, 4.22, 21.03], [-0.0, 10.22, 22.13], [-0.01, 7.68, 22.18], [0.21, 13.07, 25.72], [0.07, 4.33, 24.26], [-1.75, 3.64, 25.82], [1.51, 7.31, 26.32], [0.75, 10.09, 43.88], [-2.78, 4.95, 41.76], [-0.4, 11.4, 40.64], [0.79, 10.11, 39.35], [-2.76, 4.97, 38.06], [-0.38, 11.41, 36.95], [0.84, 10.14, 34.91], [-0.38, 11.41, 32.88], [-2.76, 4.96, 31.78], [0.78, 10.11, 30.49], [-0.41, 11.39, 29.19], [-2.8, 4.91, 28.18], [-1.03, 5.26, 43.88], [-0.4, 6.88, 41.76], [-2.18, 6.57, 40.64], [-0.99, 5.28, 39.35], [-0.39, 6.9, 38.06], [-2.16, 6.58, 36.95], [-0.94, 5.31, 34.91], [-2.16, 6.58, 32.88], [-0.39, 6.9, 31.78], [-0.98, 5.3, 30.48], [-2.16, 6.56, 29.17], [-0.36, 6.94, 28.03], [0.16, 12.98, 43.88], [-3.37, 7.85, 41.76], [3.16, 7.54, 40.64], [0.2, 13.01, 39.35], [-3.35, 7.86, 38.06], [3.18, 7.55, 36.95], [0.24, 13.04, 34.91], [3.17, 7.55, 32.88], [-3.35, 7.86, 31.78], [0.19, 13.01, 30.49], [3.17, 7.53, 29.18], [-3.31, 7.81, 28.1], [-1.62, 8.15, 43.88], [-1.0, 9.78, 41.76], [1.38, 2.71, 40.64], [-1.58, 8.18, 39.35], [-0.98, 9.79, 38.06], [1.4, 2.72, 36.95], [-1.54, 8.21, 34.91], [1.39, 2.72, 32.88], [-0.99, 9.79, 31.78], [-1.58, 8.17, 30.49], [1.37, 2.71, 29.19], [-1.06, 9.76, 28.13], [-0.43, 2.36, 43.88], [0.19, 3.99, 41.76], [-1.58, 3.67, 40.64], [-0.4, 2.39, 39.35], [0.2, 4.0, 38.06], [-1.57, 3.68, 36.95], [-0.35, 2.41, 34.91], [-1.57, 3.68, 32.88], [0.2, 4.0, 31.78], [-0.39, 2.38, 30.49], [-1.58, 3.67, 29.26], [0.14, 3.99, 28.14], [1.94, 4.29, 43.88], [2.56, 5.92, 41.76], [0.79, 5.6, 40.64], [1.98, 4.32, 39.35], [2.57, 5.93, 38.06], [0.8, 5.61, 36.95], [2.02, 4.35, 34.91], [0.8, 5.62, 32.88], [2.57, 5.93, 31.78], [1.98, 4.32, 30.48], [0.78, 5.6, 29.16], [2.55, 5.94, 28.08], [1.35, 7.19, 43.88], [1.97, 8.82, 41.76], [0.2, 8.5, 40.64], [1.38, 7.21, 39.35], [1.98, 8.83, 38.06], [0.21, 8.51, 36.95], [1.43, 7.24, 34.91], [0.21, 8.51, 32.88], [1.98, 8.82, 31.79], [1.38, 7.2, 30.49], [0.19, 8.49, 29.18], [1.97, 8.8, 28.15]], "relaxed_positions_A": [[-2.07, 6.3, 7.27], [2.07, 4.02, 6.52], [0.0, 3.36, 7.76], [0.0, 0.77, 7.91], [0.0, 6.71, 10.33], [0.0, 10.94, 10.22], [2.07, 3.38, 11.45], [-2.07, 7.6, 11.45], [-2.07, 6.76, 13.85], [2.07, 4.22, 13.85], [0.0, 3.38, 15.04], [0.0, 0.84, 15.04], [0.0, 6.76, 17.44], [0.0, 10.98, 17.44], [2.07, 3.38, 18.64], [-2.07, 7.6, 18.64], [-2.07, 6.76, 21.03], [2.07, 4.22, 21.03], [-0.0, 3.09, 22.0], [0.0, 0.65, 22.45], [-0.22, 6.86, 24.48], [0.19, 10.83, 24.53], [2.03, 4.12, 25.77], [-1.73, 8.14, 26.32], [2.08, 6.3, 7.27], [-2.07, 4.02, 6.52], [0.0, 10.13, 7.76], [0.0, 7.54, 7.91], [0.0, 13.47, 10.33], [0.0, 4.18, 10.22], [-2.07, 3.38, 11.45], [2.07, 7.6, 11.45], [2.07, 6.76, 13.85], [-2.07, 4.22, 13.85], [0.0, 10.14, 15.04], [0.0, 7.6, 15.04], [0.0, 0.0, 17.44], [0.0, 4.22, 17.44], [-2.07, 3.38, 18.64], [2.07, 7.6, 18.64], [2.07, 6.76, 21.03], [-2.07, 4.22, 21.03], [-0.01, 10.22, 22.14], [-0.01, 7.69, 22.17], [0.19, 13.05, 25.71], [0.08, 4.37, 24.23], [-1.71, 3.66, 25.84], [1.51, 7.29, 26.36], [0.75, 10.08, 43.92], [-2.78, 4.95, 41.8], [-0.4, 11.39, 40.68], [0.79, 10.1, 39.39], [-2.76, 4.96, 38.1], [-0.39, 11.4, 36.99], [0.83, 10.13, 34.95], [-0.39, 11.4, 32.92], [-2.77, 4.96, 31.82], [0.78, 10.1, 30.55], [-0.38, 11.39, 29.22], [-2.77, 4.92, 28.22], [-1.03, 5.25, 43.92], [-0.41, 6.88, 41.8], [-2.18, 6.56, 40.68], [-0.99, 5.28, 39.39], [-0.39, 6.89, 38.1], [-2.16, 6.57, 36.99], [-0.95, 5.3, 34.95], [-2.17, 6.57, 32.92], [-0.39, 6.89, 31.81], [-0.98, 5.28, 30.54], [-2.17, 6.56, 29.23], [-0.37, 6.9, 28.09], [0.16, 12.98, 43.92], [-3.37, 7.84, 41.8], [3.16, 7.53, 40.68], [0.19, 13.0, 39.39], [-3.36, 7.86, 38.1], [3.17, 7.54, 36.99], [0.24, 13.03, 34.95], [3.17, 7.54, 32.92], [-3.36, 7.85, 31.81], [0.19, 13.0, 30.54], [3.15, 7.53, 29.22], [-3.33, 7.8, 28.15], [-1.62, 8.15, 43.92], [-1.0, 9.77, 41.8], [1.38, 2.7, 40.68], [-1.59, 8.17, 39.39], [-0.99, 9.79, 38.1], [1.39, 2.71, 36.99], [-1.54, 8.2, 34.95], [1.39, 2.71, 32.92], [-0.99, 9.78, 31.81], [-1.58, 8.17, 30.54], [1.38, 2.7, 29.22], [-1.04, 9.77, 28.16], [-0.44, 2.35, 43.92], [0.18, 3.98, 41.8], [-1.59, 3.67, 40.68], [-0.4, 2.38, 39.39], [0.2, 3.99, 38.1], [-1.57, 3.67, 36.99], [-0.35, 2.41, 34.95], [-1.57, 3.68, 32.92], [0.2, 3.99, 31.82], [-0.4, 2.37, 30.55], [-1.58, 3.68, 29.3], [0.14, 3.97, 28.19], [1.93, 4.28, 43.92], [2.56, 5.91, 41.8], [0.78, 5.6, 40.68], [1.97, 4.31, 39.39], [2.57, 5.92, 38.1], [0.8, 5.61, 36.99], [2.02, 4.34, 34.95], [0.8, 5.61, 32.92], [2.57, 5.92, 31.81], [1.98, 4.31, 30.53], [0.79, 5.59, 29.21], [2.54, 5.91, 28.14], [1.34, 7.18, 43.92], [1.96, 8.81, 41.8], [0.19, 8.49, 40.68], [1.38, 7.21, 39.39], [1.98, 8.82, 38.1], [0.21, 8.5, 36.99], [1.42, 7.23, 34.95], [0.21, 8.51, 32.92], [1.97, 8.81, 31.81], [1.38, 7.2, 30.53], [0.2, 8.48, 29.21], [1.98, 8.82, 28.19]], "largest_force_eV_per_A": 0.026}, "notes_on_the_results": {"warnings": ["The joined cell has rearranged, moving an atom of Cd in CdS by 1.2 Å, and another search could end elsewhere."]}, "run_times": ["structure search with the learned potential PET-MAD and D3 (132 atoms): 276 s on 16 vCPUs (AMD EPYC).", "r²SCAN+rVV10 potentials and edges of a bulk crystal in our DFT code (4 atoms): 5 s on 16 vCPUs (Intel Xeon).", "HSE06 band edges of a bulk crystal in our DFT code (4 atoms): 23 s on 16 vCPUs (Intel Xeon).", "r²SCAN+rVV10 relaxation of a slab in our DFT code, 5 runs (48 to 132 atoms): 18 to 253 s each on 16 vCPUs (AMD EPYC, Intel Xeon).", "r²SCAN+rVV10 single point of a slab in our DFT code, 2 runs (132 atoms): 371 to 455 s each on 60 vCPUs (Intel Xeon).", "r²SCAN+rVV10 single point of a slab in our DFT code, 3 runs (48 to 84 atoms): 99 to 275 s each on 16 vCPUs (AMD EPYC, Intel Xeon)."]}